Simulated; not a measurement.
{"material": "P4/mmm SrNb₄O₆(001) on Fm-3m HfO₂(111)", "family": "metals on semiconductors and insulators", "design": {"substrate": "HfO2 Fm-3m", "film": "SrNb4O6", "fit": 1}, "method": "One abrupt interface between two stoichiometric slabs in vacuum, at 0 K, with the film strained to the substrate. Indices are on the axes of each space group's standard setting. Each crystal was relaxed beforehand in r²SCAN+rVV10 in VASP. The learned potential PET-MAD ranked its faces and endings, and with D3 chose the arrangement, and but for magnetic metals and some other magnets set the film's thinning and inner displacements and each slab's far face, which DFT holds as they are. r²SCAN+rVV10 in our DFT code (PAW, 480 eV, dipole correction) relaxed up to 6 Å on each side of the interface, and the same atoms of each slab alone, for up to three pairs of endings. The values are those of the pair with the highest work of separation less the cost of its two cuts, which is the potential's less what the bare slabs gain in DFT. Band edges are those of the unstrained bulk crystals in HSE06, plus any spin–orbit shift from r²SCAN in VASP, lined up by the atoms' potentials in each slab's middle, and followed to the interface along any field there.", "check_against_measurements": {"summary": "The barriers were compared with published measurements on 249 pairs, whatever face was measured and with a pair's two barriers related by its measured gap, and were 0.45 eV off for electrons and 0.53 for holes (root mean square), with the largest misses on wide gaps. Their differences between two substrates under one metal beat predicting none, though for electrons only narrowly without the gaps of over 5 eV, but those between two metals on one substrate didn't: they were 0.44 eV off against 0.38, though 70% of those measured at 0.2 eV or more had the right sign. The works were compared with those of 62 pairs, mostly from liquid drops on ceramics or glass and then raised by 28% (the median by which the solid metals' calculated surface energies exceed their liquids' measured surface tensions), and were 0.76 J/m² too high on average, most of all on nitrides, SiC and diamond, and their differences were worse than predicting none (1.04 against 0.54 J/m²). The dipole is unchecked. Where two metals' barriers were calculated to differ by 0.65 eV or more, the measured difference was typically a third of that, so a ranking of metals is the calculation's, and may not hold in real contacts. The 25 electron barriers that were calculated at 0.6 eV or less, with 1.5 eV or more for holes, were 0.5 eV too low on average. About a fifth of the library was added after this comparison: most of its magnets, ordered alloys and semimetals, every crystal of over 24 atoms, and those with Pr, Nd or a noble gas. Eleven electron barriers with those metals, seven of them Cr's, were then 0.77 eV off, or 0.43 without Cr on BN, which was 2.2 eV too low. Three more were stopped unfinished.", "properties": {"electron barrier": {"bar": "missed, with an error in a change of substrate of 0.63 eV, against a bar of 0.40 and 1.31 for predicting no change", "least_change_taken_as_resolved": "0.65 eV"}, "hole barrier": {"bar": "missed, with an error in a change of substrate of 0.80 eV, against a bar of 0.40 and 1.71 for predicting no change", "least_change_taken_as_resolved": "0.8 eV"}}, "failed": {"a barrier's change between two metals on one substrate": "an error of 0.44 eV, against a bar of 0.40 and 0.38 for predicting no change", "work of separation": "an error in a change of 1.04 J/m², against a bar of 0.45 and 0.54 for predicting no change"}}, "known_limit": "Against measurements of liquid metals on crystals with a gap, this method's works of separation did worse than predicting no change. They are those of ideal, clean faces, and can be many times the measured ones, above all on diamond, SiC and nitrides. Our DFT code often warns that a k-mesh, which is shifted off Γ, lacks the crystal's symmetry. For 107 bulk crystals with that warning, the HSE06 gaps were within 0.1 eV of VASP's. Its effect on the slabs is untested.", "warnings": ["Nothing tests how far the two crystals would react in time, or whether this interface could be grown. Other faces, endings or oxygen contents can give very different values."], "substrate": {"formula": "HfO2", "space_group": "Fm-3m", "lattice_lengths_A": [5.038, 5.038, 5.038], "face": "(111)", "cells_in_the_ending": 1, "outer_planes_before_relaxing": "O, Hf at 0.7 Å, O at 1.5 Å, O at 2.9 Å", "on_the_relaxed_bare_face": "each element's outermost atom lies at a depth of 0.0 Å for O and 0.8 Å for Hf", "hse06_gap_eV": 5.43, "r2scan_rvv10_gap_without_spin_orbit_coupling_eV": 4.29, "spin_orbit_coupling_included": true, "bare_ionisation_energy_eV": 7.87, "bare_electron_affinity_eV": 2.44}, "film": {"formula": "SrNb4O6", "space_group": "P4/mmm", "lattice_lengths_A": [4.162, 4.162, 16.19], "face": "(001)", "cells_in_the_ending": 1, "outer_planes_before_relaxing": "SrO, NbO₂ at 2.0 Å", "on_the_relaxed_bare_face": "each element's outermost atom lies at a depth of 0.0 Å for O, 0.4 Å for Sr and 1.9 Å for Nb", "note": "The lattice lengths are the unstrained crystal's, and the bare levels the strained film's.", "bare_work_function_eV": 1.16}, "fit": "3 cells of SrNb₄O₆(001) on 5 of HfO₂(111), with [110] along [1-21], in 55.0 Å² and 171 atoms; the film is strained by +4.8% and +0.9% in the plane and −1.3% along its normal", "values": {"electron_barrier_eV": 1.57, "hole_barrier_eV": 3.86, "work_of_separation_J_per_m2": 1.16, "shortest_distance_across_A": 2.07, "interface_dipole_eV": -2.84}, "standard_errors": {"work_of_separation_J_per_m2": 0.01, "electron_barrier_eV": 0.2, "hole_barrier_eV": 0.2, "interface_dipole_eV": 1.24, "shortest_distance_across_A": 0.05}, "definitions": {"electron_barrier_eV": "The substrate's conduction edge less the Fermi level.", "hole_barrier_eV": "The Fermi level less the substrate's valence edge.", "work_of_separation_J_per_m2": "The energy to part the interface into two relaxed slabs, with the film still strained.", "shortest_distance_across_A": "The shortest distance between an atom of the substrate and one of the film.", "interface_dipole_eV": "How far joining raises the film's levels against the substrate's, from where a common vacuum level puts them.", "standard_errors": "Rough allowances for tied endings, a field in a slab, charge in r²SCAN's bands or a semimetal's gap on the k-mesh. They aren't statistical, and leave out the method's own error."}, "search": ["the learned potential PET-MAD, with D3's dispersion, relaxed 32 placings of 2 pairs of endings, and has a work of separation of 1.61 J/m² for this one", "HfO₂ ends, before relaxing and in one cell of its face, in O, Hf at 0.7 Å, O at 1.5 Å, O at 2.9 Å", "SrNb₄O₆ ends, before relaxing and in one cell of its face, in SrO, NbO₂ at 2.0 Å"], "other_endings": ["in the same DFT with SrNb₄O₆ ending in NbO₂, Nb₂O at 2.2 Å, which ranks 0.04 J/m² behind: electron barrier 1.16 eV, hole barrier 4.27 eV, dipole −0.36 eV and work of separation 1.14 J/m², with a bare work function of 3.24 eV for SrNb₄O₆ and Nb–O nearest across (its joined cell's furthest atom, of O, moved 0.30 Å)", "another pair of endings ties with the first, in this ranking or in the potential's alone, so its values could have come first"], "bonding": "shortest distance across 2.07 Å (O–Hf, the film's atom first); contacts within 1.17 times their covalent radii and 0.7 Å of both atoms' shortest: O–Hf 3.6 per nm² at 2.07–2.29 Å, Sr–O 7.3 per nm² at 2.37–2.67 Å", "structure": {"cell_A": [[0.0, 6.17, 0.0], [-8.906, -3.085, 0.0], [0.0, 0.0, 50.4]], "symbols": "O Hf O O Hf O O Hf O O Hf O O Hf O O Hf O O Hf O O Hf O O Hf O O Hf O O Hf O O Hf O O Hf O O Hf O O Hf O O Hf O O Hf O O Hf O O Hf O O Hf O O Hf O O Hf O O Hf O O Hf O O Hf O O Hf O O Hf O O Hf O O Hf O O Hf O O Hf O O Hf O O Hf O O Hf O O Hf O O O Nb Nb Nb O Nb O O O Nb Nb Nb O O Sr O Nb O O O Sr O O Nb Nb Nb O Nb O O O Nb Nb Nb O O Sr O Nb O O O Sr O O Nb Nb Nb O Nb O O O Nb Nb Nb O O Sr O Nb O O O Sr", "substrate_atoms": 105, "positions_from_the_learned_potential_A": [[-7.12, 2.06, 7.39], [-7.13, -0.01, 8.19], [-5.34, 1.03, 8.92], [-7.12, -0.0, 10.33], [-5.35, 1.03, 11.07], [-7.12, 2.06, 11.8], [-5.34, 1.03, 13.26], [-7.12, 2.06, 13.99], [-7.12, 0.0, 14.72], [-7.12, 2.06, 16.17], [-7.12, 0.0, 16.9], [-5.34, 1.03, 17.63], [-7.12, 0.0, 19.08], [-5.34, 1.03, 19.81], [-7.12, 2.06, 20.54], [-5.35, 1.03, 22.03], [-7.13, 2.06, 22.67], [-7.12, 0.04, 23.52], [-7.12, 2.04, 25.13], [-7.12, -0.02, 25.61], [-5.18, 1.01, 26.59], [-3.56, 2.06, 7.39], [-3.57, -0.01, 8.19], [-1.78, 1.03, 8.92], [-3.56, -0.0, 10.33], [-1.79, 1.03, 11.07], [-3.56, 2.06, 11.8], [-1.78, 1.03, 13.26], [-3.56, 2.06, 13.99], [-3.56, 0.0, 14.72], [-3.56, 2.06, 16.17], [-3.56, 0.0, 16.9], [-1.78, 1.03, 17.63], [-3.56, 0.0, 19.08], [-1.78, 1.03, 19.81], [-3.56, 2.06, 20.54], [-1.77, 1.01, 22.05], [-3.57, 2.05, 22.68], [-3.58, -0.02, 23.47], [-3.6, 2.08, 24.87], [-3.53, -0.01, 25.54], [-1.85, 1.05, 26.42], [-5.34, -1.03, 7.39], [-5.35, 3.08, 8.19], [-3.56, 4.11, 8.92], [-5.34, 3.08, 10.33], [-3.57, 4.11, 11.07], [-5.34, -1.03, 11.8], [-3.56, 4.11, 13.26], [-5.34, -1.03, 13.99], [-5.34, 3.09, 14.72], [-5.34, -1.03, 16.17], [-5.34, 3.09, 16.9], [-3.56, 4.11, 17.63], [-5.34, 3.09, 19.08], [-3.56, 4.11, 19.81], [-5.34, -1.03, 20.54], [-3.57, 4.1, 22.05], [-5.36, -1.03, 22.68], [-5.41, 3.09, 23.52], [-5.38, -1.03, 24.97], [-5.31, 3.09, 25.6], [-3.49, 4.14, 26.42], [-8.9, -1.03, 7.39], [-0.0, 6.16, 8.19], [-7.12, -2.06, 8.92], [-8.91, 3.08, 10.33], [-7.13, -2.06, 11.07], [-0.0, 2.06, 11.8], [-7.12, -2.06, 13.26], [0.0, 2.06, 13.99], [-0.0, 0.0, 14.72], [0.0, 2.06, 16.17], [-0.0, 0.0, 16.9], [-7.12, -2.06, 17.63], [-0.0, 0.0, 19.08], [-7.12, -2.06, 19.81], [0.0, 2.06, 20.54], [-7.12, -2.04, 22.02], [-8.9, -1.03, 22.69], [-8.84, 3.09, 23.52], [-8.87, -1.02, 24.96], [-0.04, 0.01, 25.6], [-7.13, -2.0, 26.61], [-1.78, 5.14, 7.39], [-1.78, 3.08, 8.19], [-8.9, 1.03, 8.92], [-1.78, 3.08, 10.33], [-0.01, 4.11, 11.07], [-1.78, 5.14, 11.8], [-0.0, 4.11, 13.26], [-1.78, 5.14, 13.99], [-1.78, 3.09, 14.72], [-1.78, 5.14, 16.17], [-1.78, 3.09, 16.9], [-0.0, 4.11, 17.63], [-1.78, 3.09, 19.08], [0.0, 4.11, 19.81], [-1.78, 5.14, 20.54], [-8.9, 1.03, 22.03], [-1.78, 5.13, 22.68], [-1.76, 3.07, 23.47], [-1.74, 5.16, 24.86], [-1.81, 3.08, 25.54], [-0.16, 4.09, 26.59], [-8.6, 2.04, 43.01], [-2.67, 5.12, 43.01], [-1.18, 0.5, 42.89], [-8.6, 2.02, 40.99], [-2.67, 5.13, 40.99], [-1.19, 3.58, 40.85], [-1.19, 0.5, 38.82], [-8.61, 2.05, 38.82], [-2.67, 5.11, 38.82], [-1.19, 3.58, 36.78], [-8.6, 2.02, 36.71], [-2.66, 5.15, 36.71], [-1.19, 0.5, 34.79], [-8.6, 2.04, 34.6], [-2.67, 5.12, 34.61], [-1.22, 3.76, 32.96], [-1.48, 0.37, 32.6], [-1.21, 0.78, 30.72], [-8.57, 1.97, 31.14], [-2.74, 5.14, 30.41], [-0.61, 0.22, 29.03], [-0.87, 3.98, 28.93], [-5.63, -1.05, 43.01], [-8.61, -1.05, 43.01], [-7.12, 0.5, 42.89], [-5.63, -1.07, 40.99], [-8.61, -1.04, 40.99], [-7.13, 3.58, 40.85], [-7.13, 0.5, 38.82], [-5.64, -1.04, 38.82], [-8.6, -1.06, 38.82], [-7.13, 3.58, 36.78], [-5.63, -1.07, 36.71], [-8.6, -1.02, 36.71], [-7.13, 0.5, 34.79], [-5.63, -1.04, 34.6], [-8.6, -1.05, 34.61], [-7.13, -2.39, 32.95], [-7.12, 0.14, 32.77], [-7.13, 0.77, 30.99], [-5.52, -1.01, 30.93], [-8.72, -1.03, 30.95], [-7.14, 0.39, 29.12], [-7.13, -2.14, 29.02], [-2.67, 2.04, 43.01], [-5.64, 2.04, 43.01], [-4.15, 3.59, 42.89], [-2.66, 2.02, 40.99], [-5.64, 2.05, 40.99], [-4.16, 0.49, 40.85], [-4.16, 3.58, 38.82], [-2.67, 2.05, 38.82], [-5.64, 2.03, 38.82], [-4.16, 0.5, 36.78], [-2.66, 2.02, 36.71], [-5.63, 2.07, 36.71], [-4.16, 3.58, 34.79], [-2.66, 2.04, 34.6], [-5.64, 2.04, 34.61], [-4.13, 0.68, 32.96], [-3.89, 3.46, 32.59], [-4.13, 3.87, 30.72], [-2.61, 2.05, 30.42], [-5.71, 1.99, 31.13], [-4.72, 3.31, 29.02], [-4.48, 0.9, 28.94]], "relaxed_positions_A": [[-7.12, 2.06, 7.39], [-7.13, -0.01, 8.19], [-5.34, 1.03, 8.92], [-7.12, -0.0, 10.33], [-5.35, 1.03, 11.07], [-7.12, 2.06, 11.8], [-5.34, 1.03, 13.26], [-7.12, 2.06, 13.99], [-7.12, 0.0, 14.72], [-7.12, 2.06, 16.17], [-7.12, 0.0, 16.9], [-5.34, 1.03, 17.63], [-7.12, 0.0, 19.08], [-5.34, 1.03, 19.81], [-7.12, 2.06, 20.54], [-5.36, 0.94, 21.94], [-7.07, 1.99, 22.72], [-7.02, 0.12, 23.67], [-7.02, 2.16, 25.34], [-7.29, 0.13, 26.06], [-5.2, 0.77, 26.49], [-3.56, 2.06, 7.39], [-3.57, -0.01, 8.19], [-1.78, 1.03, 8.92], [-3.56, -0.0, 10.33], [-1.79, 1.03, 11.07], [-3.56, 2.06, 11.8], [-1.78, 1.03, 13.26], [-3.56, 2.06, 13.99], [-3.56, 0.0, 14.72], [-3.56, 2.06, 16.17], [-3.56, 0.0, 16.9], [-1.78, 1.03, 17.63], [-3.56, 0.0, 19.08], [-1.78, 1.03, 19.81], [-3.56, 2.06, 20.54], [-1.7, 0.97, 22.02], [-3.68, 2.1, 22.72], [-3.62, 0.12, 23.51], [-3.75, 2.28, 24.95], [-3.52, -0.06, 25.54], [-1.87, 1.12, 26.24], [-5.34, -1.03, 7.39], [-5.35, 3.08, 8.19], [-3.56, 4.11, 8.92], [-5.34, 3.08, 10.33], [-3.57, 4.11, 11.07], [-5.34, -1.03, 11.8], [-3.56, 4.11, 13.26], [-5.34, -1.03, 13.99], [-5.34, 3.09, 14.72], [-5.34, -1.03, 16.17], [-5.34, 3.09, 16.9], [-3.56, 4.11, 17.63], [-5.34, 3.09, 19.08], [-3.56, 4.11, 19.81], [-5.34, -1.03, 20.54], [-3.54, 4.2, 22.04], [-5.39, -1.05, 22.82], [-5.42, 3.04, 23.19], [-5.17, -1.36, 24.97], [-5.29, 3.09, 26.12], [-3.17, 4.31, 26.64], [-8.9, -1.03, 7.39], [-0.0, 6.16, 8.19], [-7.12, -2.06, 8.92], [-8.91, 3.08, 10.33], [-7.13, -2.06, 11.07], [-0.0, 2.06, 11.8], [-7.12, -2.06, 13.26], [0.0, 2.06, 13.99], [0.0, 0.0, 14.72], [0.0, 2.06, 16.17], [0.0, 0.0, 16.9], [-7.12, -2.06, 17.63], [0.0, 0.0, 19.08], [-7.12, -2.06, 19.81], [0.0, 2.06, 20.54], [-7.17, -1.93, 21.99], [-8.87, -1.03, 22.74], [-8.74, 3.09, 23.56], [-8.89, -0.94, 24.9], [-0.03, 0.1, 25.59], [-7.33, -1.91, 26.64], [-1.78, 5.14, 7.39], [-1.78, 3.08, 8.19], [-8.9, 1.03, 8.92], [-1.78, 3.08, 10.33], [-0.01, 4.11, 11.07], [-1.78, 5.14, 11.8], [0.0, 4.11, 13.26], [-1.78, 5.14, 13.99], [-1.78, 3.09, 14.72], [-1.78, 5.14, 16.17], [-1.78, 3.09, 16.9], [0.0, 4.11, 17.63], [-1.78, 3.09, 19.08], [0.0, 4.11, 19.81], [-1.78, 5.14, 20.54], [-8.91, 1.01, 22.04], [-1.78, 5.15, 22.66], [-1.84, 3.0, 23.4], [-1.75, 5.16, 24.73], [-1.85, 3.1, 25.43], [-0.2, 4.16, 26.46], [-8.92, 1.77, 42.45], [-2.99, 4.85, 42.45], [-1.5, 0.23, 42.33], [-8.91, 1.75, 40.44], [-2.99, 4.86, 40.44], [-1.51, 3.31, 40.29], [-1.51, 0.22, 38.26], [-8.92, 1.78, 38.26], [-2.98, 4.84, 38.26], [-1.51, 3.31, 36.23], [-8.91, 1.75, 36.15], [-2.98, 4.88, 36.15], [-1.5, 0.23, 34.24], [-8.92, 1.77, 34.05], [-2.98, 4.85, 34.05], [-1.47, 3.36, 32.43], [-1.65, 0.31, 32.13], [-1.64, 0.49, 30.21], [-8.89, 1.75, 30.53], [-3.15, 5.0, 30.08], [-1.06, 0.02, 28.51], [-1.46, 3.76, 28.62], [-5.95, -1.32, 42.45], [-8.92, -1.32, 42.45], [-7.44, 0.23, 42.33], [-5.94, -1.34, 40.44], [-8.92, -1.31, 40.44], [-7.44, 3.31, 40.29], [-7.45, 0.22, 38.26], [-5.95, -1.31, 38.26], [-8.92, -1.33, 38.26], [-7.45, 3.31, 36.23], [-5.94, -1.34, 36.15], [-8.91, -1.29, 36.15], [-7.44, 0.23, 34.24], [-5.95, -1.31, 34.05], [-8.92, -1.32, 34.05], [-7.44, -2.83, 32.44], [-7.39, 0.08, 32.2], [-7.52, 0.33, 30.33], [-6.0, -1.29, 30.27], [-9.03, -1.13, 30.29], [-7.33, 0.38, 28.34], [-7.52, -2.79, 28.88], [-2.98, 1.77, 42.45], [-5.95, 1.77, 42.45], [-4.47, 3.32, 42.33], [-2.97, 1.75, 40.44], [-5.95, 1.78, 40.44], [-4.48, 0.22, 40.29], [-4.48, 3.31, 38.26], [-2.98, 1.78, 38.26], [-5.95, 1.76, 38.26], [-4.48, 0.23, 36.23], [-2.97, 1.75, 36.15], [-5.94, 1.79, 36.15], [-4.47, 3.31, 34.24], [-2.98, 1.77, 34.05], [-5.95, 1.77, 34.05], [-4.52, 0.2, 32.45], [-4.4, 3.37, 32.09], [-4.54, 3.44, 30.22], [-3.02, 1.95, 29.99], [-6.03, 1.81, 30.46], [-5.08, 3.1, 28.18], [-4.73, 0.43, 28.78]], "largest_force_eV_per_A": 0.061}, "run_times": ["structure search with the learned potential PET-MAD and D3 (171 atoms): 532 s on 16 vCPUs (AMD EPYC).", "r²SCAN+rVV10 potentials and edges of a bulk crystal in our DFT code (3 atoms): 7 s on 16 vCPUs (Intel Xeon).", "HSE06 band edges of a bulk crystal in our DFT code (3 atoms): 8 s on 16 vCPUs (Intel Xeon).", "r²SCAN+rVV10 relaxation of a slab in our DFT code, 7 runs (66 to 171 atoms): 58 to 2,769 s each on 16 vCPUs (AMD EPYC, Intel Xeon).", "r²SCAN+rVV10 single point of a slab in our DFT code, 2 runs (171 atoms): 238 to 294 s each on 60 vCPUs (AMD EPYC, Intel Xeon).", "r²SCAN+rVV10 single point of a slab in our DFT code, 3 runs (66 to 105 atoms): 61 to 110 s each on 16 vCPUs (AMD EPYC, Intel Xeon)."]}